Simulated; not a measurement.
{"material": "Pbam Y₄C₅(010) on P2₁/m V₂O₅(001)", "family": "metals on semiconductors and insulators", "design": {"substrate": "V2O5", "film": "Y4C5", "fit": 1}, "method": "One abrupt interface between two stoichiometric slabs in vacuum, at 0 K, with the film strained to the substrate. Indices are on the axes of each space group's standard setting. Each crystal was relaxed beforehand in r²SCAN+rVV10 in VASP. The learned potential PET-MAD ranked its faces and endings, and with D3 chose the arrangement, and but for magnetic metals and some other magnets set the film's thinning and inner displacements and each slab's far face, which DFT holds as they are. r²SCAN+rVV10 in our DFT code (PAW, 480 eV, dipole correction) relaxed up to 6 Å on each side of the interface, and the same atoms of each slab alone, for up to three pairs of endings. The values are those of the pair with the highest work of separation less the cost of its two cuts, which is the potential's less what the bare slabs gain in DFT. Band edges are those of the unstrained bulk crystals in HSE06, plus any spin–orbit shift from r²SCAN in VASP, lined up by the atoms' potentials in each slab's middle, and followed to the interface along any field there.", "check_against_measurements": {"summary": "The barriers were compared with published measurements on 249 pairs, whatever face was measured and with a pair's two barriers related by its measured gap, and were 0.45 eV off for electrons and 0.53 for holes (root mean square), with the largest misses on wide gaps. Their differences between two substrates under one metal beat predicting none, though for electrons only narrowly without the gaps of over 5 eV, but those between two metals on one substrate didn't: they were 0.44 eV off against 0.38, though 70% of those measured at 0.2 eV or more had the right sign. The works were compared with those of 62 pairs, mostly from liquid drops on ceramics or glass and then raised by 28% (the median by which the solid metals' calculated surface energies exceed their liquids' measured surface tensions), and were 0.76 J/m² too high on average, most of all on nitrides, SiC and diamond, and their differences were worse than predicting none (1.04 against 0.54 J/m²). The dipole is unchecked. Where two metals' barriers were calculated to differ by 0.65 eV or more, the measured difference was typically a third of that, so a ranking of metals is the calculation's, and may not hold in real contacts. The 25 electron barriers that were calculated at 0.6 eV or less, with 1.5 eV or more for holes, were 0.5 eV too low on average. About a fifth of the library was added after this comparison: most of its magnets, ordered alloys and semimetals, every crystal of over 24 atoms, and those with Pr, Nd or a noble gas. Eleven electron barriers with those metals, seven of them Cr's, were then 0.77 eV off, or 0.43 without Cr on BN, which was 2.2 eV too low. Three more were stopped unfinished.", "properties": {"electron barrier": {"bar": "missed, with an error in a change of substrate of 0.63 eV, against a bar of 0.40 and 1.31 for predicting no change", "least_change_taken_as_resolved": "0.65 eV"}, "hole barrier": {"bar": "missed, with an error in a change of substrate of 0.80 eV, against a bar of 0.40 and 1.71 for predicting no change", "least_change_taken_as_resolved": "0.8 eV"}}, "failed": {"a barrier's change between two metals on one substrate": "an error of 0.44 eV, against a bar of 0.40 and 0.38 for predicting no change", "work of separation": "an error in a change of 1.04 J/m², against a bar of 0.45 and 0.54 for predicting no change"}}, "known_limit": "Against measurements of liquid metals on crystals with a gap, this method's works of separation did worse than predicting no change. They are those of ideal, clean faces, and can be many times the measured ones, above all on diamond, SiC and nitrides.", "warnings": ["Nothing tests how far the two crystals would react in time, or whether this interface could be grown. Other faces, endings or oxygen contents can give very different values."], "caution": "Some of these results are doubtful; see the notes after them.", "substrate": {"formula": "V2O5", "space_group": "P2_1/m", "lattice_lengths_A": [6.248, 3.549, 6.996], "face": "(001)", "cells_in_the_ending": 1, "outer_planes_before_relaxing": "O, VO at 1.5 Å, O₂ at 2.2 Å, V at 2.8 Å", "on_the_relaxed_bare_face": "each element's outermost atom lies at a depth of 0.0 Å for O and 1.5 Å for V", "hse06_gap_eV": 2.83, "r2scan_rvv10_gap_without_spin_orbit_coupling_eV": 1.75, "spin_orbit_coupling_included": false, "bare_ionisation_energy_eV": 9.77, "bare_electron_affinity_eV": 6.94}, "film": {"formula": "Y4C5", "space_group": "Pbam", "lattice_lengths_A": [6.567, 11.939, 3.661], "face": "(010)", "cells_in_the_ending": 1, "outer_planes_before_relaxing": "Y, C at 0.5 Å, Y at 1.0 Å, C at 2.4 Å", "on_the_relaxed_bare_face": "each element's outermost atom lies at a depth of 0.0 Å for Y and 0.5 Å for C", "note": "The lattice lengths are the unstrained crystal's, and the bare levels the strained film's.", "bare_work_function_eV": 3.14}, "fit": "1 cell of Y₄C₅(010) on 1 of V₂O₅(001), with [001] along [010], in 22.2 Å² and 60 atoms; the film is strained by −3.1% and −4.9% in the plane and +2.2% along its normal", "values": {"electron_barrier_eV": 0.27, "hole_barrier_eV": 2.56, "work_of_separation_J_per_m2": 4.19, "shortest_distance_across_A": 2.34, "interface_dipole_eV": -4.07}, "standard_errors": {"electron_barrier_eV": 0.2, "hole_barrier_eV": 0.2, "interface_dipole_eV": 0.2}, "definitions": {"electron_barrier_eV": "The substrate's conduction edge less the Fermi level.", "hole_barrier_eV": "The Fermi level less the substrate's valence edge.", "work_of_separation_J_per_m2": "The energy to part the interface into two relaxed slabs, with the film still strained.", "shortest_distance_across_A": "The shortest distance between an atom of the substrate and one of the film.", "interface_dipole_eV": "How far joining raises the film's levels against the substrate's, from where a common vacuum level puts them.", "standard_errors": "Rough allowances for tied endings, a field in a slab, charge in r²SCAN's bands or a semimetal's gap on the k-mesh. They aren't statistical, and leave out the method's own error."}, "search": ["the learned potential PET-MAD, with D3's dispersion, relaxed 32 placings of 2 pairs of endings, and has a work of separation of 4.24 J/m² for this one", "V₂O₅ ends, before relaxing and in one cell of its face, in O, VO at 1.5 Å, O₂ at 2.2 Å, V at 2.8 Å", "Y₄C₅ ends, before relaxing and in one cell of its face, in Y, C at 0.5 Å, Y at 1.0 Å, C at 2.4 Å"], "other_endings": ["in the same DFT with Y₄C₅ ending in C, Y at 0.5 Å, C at 0.9 Å, C at 1.3 Å, which ranks 0.66 J/m² behind: electron barrier 0.27 eV, hole barrier 2.56 eV, dipole −4.56 eV and work of separation 3.52 J/m², with a bare work function of 2.65 eV for Y₄C₅ and Y–O nearest across (its joined cell's furthest atom, of Y, moved 1.39 Å; less sure, for charge in r²SCAN's own bands and a rearranged joined cell)"], "bonding": "shortest distance across 2.34 Å (Y–O, the film's atom first); contacts within 1.17 times their covalent radii and 0.7 Å of both atoms' shortest: Y–O 31.6 per nm² at 2.34–2.55 Å", "structure": {"cell_A": [[3.549, 0.0, 0.0], [0.0, 6.248, 0.0], [0.0, 0.0, 46.08]], "symbols": "O O V O O V O O V O O V O O O O V O O V O O V O O V O O O O V O O V O O V O O V O O C Y C C Y C Y C Y C Y C C Y C Y C Y", "substrate_atoms": 42, "positions_from_the_learned_potential_A": [[2.66, 1.88, 6.98], [2.66, 5.88, 8.37], [2.66, 1.48, 8.49], [0.89, 1.51, 9.1], [2.66, 3.38, 9.23], [2.66, 4.91, 9.79], [0.88, 5.21, 10.25], [2.66, 0.82, 10.73], [0.88, 1.13, 11.17], [0.89, 2.66, 11.7], [2.66, 4.53, 11.87], [0.88, 4.57, 12.48], [0.89, 0.15, 12.6], [2.66, 1.95, 13.98], [0.89, 4.15, 13.99], [2.66, 5.95, 15.36], [2.66, 1.55, 15.5], [0.89, 1.56, 16.1], [2.66, 3.43, 16.25], [2.66, 4.97, 16.79], [0.89, 5.29, 17.26], [2.66, 0.85, 17.7], [0.89, 1.16, 18.17], [0.89, 2.71, 18.7], [2.66, 4.58, 18.86], [0.89, 4.58, 19.46], [0.89, 0.19, 19.6], [2.66, 1.99, 20.97], [0.89, 4.18, 20.98], [2.66, 5.94, 22.36], [2.66, 1.69, 22.5], [0.89, 1.54, 23.12], [2.67, 3.43, 23.29], [2.66, 5.03, 23.72], [0.89, 5.14, 24.4], [2.66, 0.75, 24.77], [0.89, 1.15, 25.06], [0.89, 2.67, 25.8], [2.66, 4.52, 26.32], [0.89, 4.43, 26.36], [0.89, 0.18, 26.63], [0.89, 4.48, 28.28], [2.67, 3.84, 39.1], [0.89, 2.2, 38.85], [2.67, 0.65, 38.33], [2.67, 3.69, 37.81], [0.89, 5.33, 37.43], [2.67, 0.98, 37.04], [2.66, 3.07, 35.52], [0.89, 4.65, 35.04], [2.66, 6.21, 34.5], [2.66, 2.07, 33.0], [0.89, 3.9, 32.67], [2.66, 5.5, 32.23], [2.66, 2.4, 31.72], [0.89, 0.76, 31.23], [2.66, 5.09, 30.99], [2.66, 3.14, 29.34], [0.89, 1.48, 29.13], [2.66, 0.03, 28.12]], "relaxed_positions_A": [[2.66, 1.88, 6.98], [2.66, 5.88, 8.37], [2.66, 1.48, 8.49], [0.89, 1.51, 9.1], [2.66, 3.38, 9.23], [2.66, 4.91, 9.79], [0.88, 5.21, 10.25], [2.66, 0.82, 10.73], [0.88, 1.13, 11.17], [0.89, 2.66, 11.7], [2.66, 4.53, 11.87], [0.88, 4.57, 12.48], [0.89, 0.15, 12.6], [2.66, 1.95, 13.98], [0.89, 4.15, 13.99], [2.66, 5.95, 15.36], [2.66, 1.55, 15.5], [0.89, 1.56, 16.1], [2.66, 3.43, 16.25], [2.66, 4.97, 16.79], [0.89, 5.29, 17.26], [2.66, 0.85, 17.7], [0.89, 1.16, 18.17], [0.89, 2.71, 18.7], [2.66, 4.58, 18.86], [0.89, 4.58, 19.46], [0.89, 0.19, 19.6], [2.66, 1.99, 20.97], [0.89, 4.18, 20.98], [2.66, 5.92, 22.37], [2.66, 1.69, 22.5], [0.89, 1.52, 23.13], [2.66, 3.41, 23.27], [2.66, 5.02, 23.73], [0.89, 5.12, 24.43], [2.66, 0.71, 24.77], [0.89, 1.11, 25.07], [0.89, 2.63, 25.78], [2.66, 4.44, 26.37], [0.89, 4.41, 26.38], [0.89, 0.12, 26.63], [0.89, 4.47, 28.32], [2.67, 3.96, 39.12], [0.89, 2.31, 38.87], [2.67, 0.76, 38.35], [2.67, 3.8, 37.83], [0.89, 5.44, 37.46], [2.66, 1.09, 37.06], [2.66, 3.18, 35.54], [0.89, 4.76, 35.06], [2.66, 6.33, 34.53], [2.66, 2.26, 33.11], [0.89, 3.97, 32.76], [2.66, 5.55, 32.21], [2.66, 2.39, 31.79], [0.89, 0.84, 31.23], [2.66, 5.1, 30.98], [2.66, 3.14, 29.33], [0.89, 1.47, 29.12], [2.66, 0.0, 28.16]], "largest_force_eV_per_A": 0.044}, "notes_on_the_results": {"warnings": ["The Fermi level has reached r²SCAN's own conduction band, whose carriers hold it back, so the barriers are less sure. The edges are read just behind the relaxed atoms."]}, "run_times": ["structure search with the learned potential PET-MAD and D3 (60 atoms): 145 s on 16 vCPUs (Intel Xeon).", "r²SCAN+rVV10 potentials and edges of a bulk crystal in our DFT code (14 atoms): 6 s on 16 vCPUs (AMD EPYC).", "HSE06 band edges of a bulk crystal in our DFT code (14 atoms): 11 s on 16 vCPUs (AMD EPYC).", "r²SCAN+rVV10 relaxation of a slab in our DFT code, 5 runs (18 to 60 atoms): 38 to 130 s each on 16 vCPUs (AMD EPYC).", "r²SCAN+rVV10 single point of a slab in our DFT code, 5 runs (18 to 60 atoms): 10 to 92 s each on 16 vCPUs (AMD EPYC)."]}